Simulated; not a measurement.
{"series": "Single impacts of Ne at 25 eV on Si(100), along the normal, aimed at point 1 of an evenly scattered sequence", "what_changes": "the surface's ending or coverage, and with it the atoms at the aim", "about": "These values are gathered from the members' own records, and the series may have further members that aren't given here. A pair of members is compared in the methods that have both. The methods disagree on it if two put it in opposite orders, each by more than any stated margin, and it's otherwise too close to tell if one is within that margin. Signs are counted likewise. A percentage is null where the mean size is within the margin. Agreement between methods doesn't show that they're right.", "quantities": [{"quantity": "the share of its energy that the projectile takes away, in %", "methods_and_checks": ["Each value is from one trajectory of a neutral atom into a slab at rest, by Born–Oppenheimer dynamics in VASP in the functional that is named. It hasn't been checked against measurements. The periodic cells are small, which can change what leaves and the damage. Such cells were tested against much larger ones with Ar, on a learned potential. Where either cell lost an atom off its top, both lost as many in about 70%. The counts of broken bonds differed by 28% of their mean. Bonds are judged by distance."], "members": [{"member": "Si(100)-(2×1), with one Br on each dimer atom", "note": "In r²SCAN: The Ne is reflected, and keeps 5.89 eV (23.5% of its energy). Knocked off the top: Br. Once relaxed, atoms of the slab that have moved by over 1 Å: 1 Si and 1 Br (the deepest began level with the host's top). The furthest move is 2.25 Å. Bonds between its remaining atoms that are broken: 1 Si–Br and 1 Si–Si. New ones: 1 Si–Br and 1 Si–Si (2.24 to 2.41 Å).", "r²SCAN": 23.5}, {"member": "Si(100)-(2×1), with one Cl on each dimer atom", "note": "In r²SCAN: The Ne is reflected, and keeps 0.19 eV (0.8% of its energy). Nothing else leaves within 414 fs. The impact reaches the slab's back, so the slab wasn't relaxed. Its own record lists a doubt.", "r²SCAN": 0.8}, {"member": "Si(100)-(2×1), with one F on each dimer atom", "note": "In r²SCAN: The Ne is still trapped at the end, and once relaxed lies 2.9 Å beneath the host's top, 2.67 Å from the nearest Si. Nothing leaves within 557 fs. Once relaxed, atoms of the slab that have moved by over 1 Å: 2 Si (the deepest began 3.8 Å beneath the host's top). The furthest move is 2.06 Å. Bonds between its remaining atoms that are broken: 2 Si–Si. New ones: none. Its own record lists a doubt.", "r²SCAN": 0.0}, {"member": "Si(100)-(2×1), with one H on each dimer atom", "note": "In r²SCAN: The Ne is reflected, and keeps 1.57 eV (6.3% of its energy). Nothing else leaves within 285 fs. The impact reaches the slab's back, so the slab wasn't relaxed. Its own record lists a doubt.", "r²SCAN": 6.3}, {"member": "bare Si(100), with buckled dimers (p(2×2))", "note": "In r²SCAN: The Ne is reflected, and keeps 2.82 eV (11.3% of its energy). Nothing else leaves within 562 fs. Once relaxed, the slab's remaining atoms are within 0.9 Å of their places, and no bond between them is broken or new.", "r²SCAN": 11.3}, {"member": "bare Si(100), with buckled dimers (p(2×2)), after adding 13.5 F per nm²", "note": "In r²SCAN: The Ne is reflected, and keeps 2.54 eV (10.1% of its energy). Nothing else leaves within 491 fs. Once relaxed, atoms of the slab that have moved by over 1 Å: 4 Si and 9 F (the deepest began 0.5 Å beneath the host's top), of which 3 took a like atom's place (3 with no change of bonds, as when a group turns). The furthest move is 4.14 Å. Bonds between its remaining atoms that are broken: 2 Si–Si and 2 Si–F. New ones: 2 Si–Si and 2 Si–F (1.58 to 2.47 Å). That is only a rearrangement, within 0.2 eV of the untouched slab's energy. Its own record lists a doubt.", "r²SCAN": 10.1}]}, {"quantity": "the projectile's greatest depth beneath the top layer of Si atoms, in Å", "methods_and_checks": ["Each value is from one trajectory of a neutral atom into a slab at rest, by Born–Oppenheimer dynamics in VASP in the functional that is named. It hasn't been checked against measurements. That layer's height is the one above which the slab at rest has about one such atom per 30 Å²."], "members": [{"member": "Si(100)-(2×1), with one Br on each dimer atom", "note": "Its highest Si, which is bonded to 3 Si and 1 Br, lies 0.0 Å above that layer, and its highest atom of any kind 2.1 Å.", "r²SCAN": -0.78}, {"member": "Si(100)-(2×1), with one Cl on each dimer atom", "note": "Its highest Si, which is bonded to 3 Si and 1 Cl, lies 0.0 Å above that layer, and its highest atom of any kind 1.9 Å. Its own record lists a doubt.", "r²SCAN": 1.5}, {"member": "Si(100)-(2×1), with one F on each dimer atom", "note": "Its highest Si, which is bonded to 3 Si and 1 F, lies 0.0 Å above that layer, and its highest atom of any kind 1.5 Å. Its own record lists a doubt.", "r²SCAN": 3.58}, {"member": "Si(100)-(2×1), with one H on each dimer atom", "note": "Its highest Si, which is bonded to 3 Si and 1 H, lies 0.0 Å above that layer, and its highest atom of any kind 1.4 Å. Its own record lists a doubt.", "r²SCAN": 1.5}, {"member": "bare Si(100), with buckled dimers (p(2×2))", "note": "Its highest Si, which is bonded to 3 Si, lies 0.0 Å above that layer, and its highest atom of any kind 0.0 Å.", "r²SCAN": 1.57}, {"member": "bare Si(100), with buckled dimers (p(2×2)), after adding 13.5 F per nm²", "note": "Its highest Si, which is bonded to 2 Si and 2 F, lies 0.2 Å above that layer, and its highest atom of any kind 1.2 Å. Its own record lists a doubt.", "r²SCAN": -0.64}]}, {"quantity": "the greatest kinetic energy of any of the slab's atoms, in eV", "methods_and_checks": ["Each value is from one trajectory of a neutral atom into a slab at rest, by Born–Oppenheimer dynamics in VASP in the functional that is named. It hasn't been checked against measurements."], "members": [{"member": "Si(100)-(2×1), with one Br on each dimer atom", "r²SCAN": 7.82}, {"member": "Si(100)-(2×1), with one Cl on each dimer atom", "note": "Its own record lists a doubt.", "r²SCAN": 14.38}, {"member": "Si(100)-(2×1), with one F on each dimer atom", "note": "Its own record lists a doubt.", "r²SCAN": 10.43}, {"member": "Si(100)-(2×1), with one H on each dimer atom", "note": "Its own record lists a doubt.", "r²SCAN": 14.22}, {"member": "bare Si(100), with buckled dimers (p(2×2))", "r²SCAN": 4.31}, {"member": "bare Si(100), with buckled dimers (p(2×2)), after adding 13.5 F per nm²", "note": "Its own record lists a doubt.", "r²SCAN": 11.23}]}, {"quantity": "the potential energy at the step with the greatest force on the projectile, in eV", "methods_and_checks": ["Single points in VASP on structures from one r²SCAN trajectory for each member, counted from the slab at rest and the projectile far away. All the methods share those structures, and what an impact leaves is partly chance, so their agreement doesn't make a jump between members a trend. No such energy has been checked against a measurement."], "members": [{"member": "Si(100)-(2×1), with one Br on each dimer atom", "r²SCAN": 12.54, "r²SCAN+rVV10": 12.46, "PBEsol": 11.97, "RPBE": 12.76}, {"member": "Si(100)-(2×1), with one Cl on each dimer atom", "note": "Its own record lists a doubt.", "r²SCAN": 16.19, "r²SCAN+rVV10": 16.09, "PBEsol": 15.81, "RPBE": 16.88}, {"member": "Si(100)-(2×1), with one F on each dimer atom", "note": "Its own record lists a doubt.", "r²SCAN": 14.2, "r²SCAN+rVV10": 14.09, "PBEsol": 13.74, "RPBE": 14.81}, {"member": "Si(100)-(2×1), with one H on each dimer atom", "note": "Its own record lists a doubt.", "r²SCAN": 16.02, "r²SCAN+rVV10": 15.92, "PBEsol": 15.64, "RPBE": 16.7}, {"member": "bare Si(100), with buckled dimers (p(2×2))", "r²SCAN": 8.48, "r²SCAN+rVV10": 8.39, "PBEsol": 8.2, "RPBE": 9.03}, {"member": "bare Si(100), with buckled dimers (p(2×2)), after adding 13.5 F per nm²", "note": "Its own record lists a doubt.", "r²SCAN": 9.46, "r²SCAN+rVV10": 9.4, "PBEsol": 9.09, "RPBE": 9.72}], "agreement": {"margin": 0.2, "all methods": {"on_each_member's_sign": {"agree": 6, "disagree": 0}, "on_each_pair's_order": {"agree": 14, "disagree": 0, "too_close_to_tell": 1}}, "r²SCAN+rVV10 against r²SCAN": {"on_each_member's_sign": {"agree": 6, "disagree": 0}, "on_each_pair's_order": {"agree": 14, "disagree": 0, "too_close_to_tell": 1}, "mean_difference": -0.09, "mean_absolute_difference_as_percent_of_the_mean_size": 0.7, "mean_absolute_difference_in_changes_between_members_as_percent_of_their_mean_size": 0.5}, "PBEsol against r²SCAN": {"on_each_member's_sign": {"agree": 6, "disagree": 0}, "on_each_pair's_order": {"agree": 14, "disagree": 0, "too_close_to_tell": 1}, "mean_difference": -0.407, "mean_absolute_difference_as_percent_of_the_mean_size": 3.2, "mean_absolute_difference_in_changes_between_members_as_percent_of_their_mean_size": 2.9}, "RPBE against r²SCAN": {"on_each_member's_sign": {"agree": 6, "disagree": 0}, "on_each_pair's_order": {"agree": 14, "disagree": 0, "too_close_to_tell": 1}, "mean_difference": 0.502, "mean_absolute_difference_as_percent_of_the_mean_size": 3.9, "mean_absolute_difference_in_changes_between_members_as_percent_of_their_mean_size": 6.1}}}, {"quantity": "the lasting energy of the relaxed slab and of all that left it, in eV"}]}